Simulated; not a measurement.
{"series": "Local modes of Nb_Zr–H_i in monoclinic ZrO₂, by charge", "what_changes": "the charge", "about": "These values are gathered from the members' own records, and the series may have further members that aren't given here. A pair of members is compared in the methods that have both. The methods disagree on it if two put it in opposite orders, each by more than any stated margin, and it's otherwise too close to tell if one is within that margin. Signs are counted likewise. A percentage is null where the mean size is within the margin. Agreement between methods doesn't show that they're right.", "quantities": [{"quantity": "the harmonic wavenumber of the highest local vibrational mode of the defect's light atoms and their neighbours, in cm⁻¹", "methods_and_checks": ["Plane-wave PAW DFT in VASP, by finite displacements, in cells of 64 to 224 sites. Each method relaxes the defect itself, on one fixed lattice. A mode counts as local only outside the host's phonon bands, so a defect with none may still vibrate faster than one whose mode lies in a gap between them. Another method's value is for the mode that is highest in r²SCAN, though it may not be that method's own highest. It's r²SCAN's value times their ratio, which may be from a smaller cell or fewer k-points. A small v is a vacancy. For modes of H, r²SCAN passed a check against 43 measured lines, mostly stretches, in Si, Ge, III–V and II–VI compounds and oxides. Taking the anharmonic fundamental where one is given, it was 3.3% off on average and 12% at worst, and its changes between defects in one host were 15% off, with the right sign in all 61 that were over 3%. Ten of those stretches have only a harmonic value, which was 5% too high on average. With the same anharmonic shifts, HSE06 was about 4% off (mostly too high), PBEsol 6% (mostly too low) and RPBE 3%."], "members": [{"member": "-1", "note": "In r²SCAN it lies 115% above the host's phonon bands. The light atom with the largest share is H (98%), which is nearest to Nb at 1.78 Å and O at 2.14 Å.", "r²SCAN": 1732.0, "HSE06": 1747.0, "PBEsol": 1622.0, "RPBE": 1671.0}, {"member": "0", "note": "In r²SCAN it lies 136% above the host's phonon bands. The light atom with the largest share is H (99%), which is nearest to Nb at 1.72 Å and O at 2.12 Å.", "r²SCAN": 1903.0, "HSE06": 1968.0, "PBEsol": 1773.0, "RPBE": 1824.0}, {"member": "+1", "note": "In r²SCAN it lies 331% above the host's phonon bands. The light atom with the largest share is H (94%), which is nearest to O at 0.98 Å and Nb at 2.36 Å.", "r²SCAN": 3479.0, "HSE06": 3546.0, "PBEsol": 3255.0, "RPBE": 3401.0}], "agreement": {"margin": 10.0, "all methods": {"on_each_member's_sign": {"agree": 3, "disagree": 0}, "on_each_pair's_order": {"agree": 3, "disagree": 0}}, "HSE06 against r²SCAN": {"on_each_member's_sign": {"agree": 3, "disagree": 0}, "on_each_pair's_order": {"agree": 3, "disagree": 0}, "mean_difference": 49.0, "mean_absolute_difference_as_percent_of_the_mean_size": 2.1, "mean_absolute_difference_in_changes_between_members_as_percent_of_their_mean_size": 3.0}, "PBEsol against r²SCAN": {"on_each_member's_sign": {"agree": 3, "disagree": 0}, "on_each_pair's_order": {"agree": 3, "disagree": 0}, "mean_difference": -155.0, "mean_absolute_difference_as_percent_of_the_mean_size": 6.5, "mean_absolute_difference_in_changes_between_members_as_percent_of_their_mean_size": 6.5}, "RPBE against r²SCAN": {"on_each_member's_sign": {"agree": 3, "disagree": 0}, "on_each_pair's_order": {"agree": 3, "disagree": 0}, "mean_difference": -72.7, "mean_absolute_difference_as_percent_of_the_mean_size": 3.1, "mean_absolute_difference_in_changes_between_members_as_percent_of_their_mean_size": 1.0}}}]}